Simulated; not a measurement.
{"formula": "Ru2RhGa3", "space_group": "Cmmm", "property": "orbital make-up of the electronic states", "method": {"name": "r²SCAN, with Löwdin's projections of the states", "program": "our DFT code", "known_error": "In our tests on 61 crystals, our DFT code and VASP agreed within 0.05 eV on a centre and 1 point on a share nine times in ten, but another choice of orbitals often changes a share by 10 to 60% of itself, and typically moves a centre by 0.1 eV, or by 0.3 for an early metal's d and 0.7 for a metal's p."}, "notes": ["Our DFT code projects the states on free atoms' orbitals, made orthogonal by Löwdin's method, and our own script averages over energy, so counts and shares are approximate.", "A shell's centre is the mean energy of the middle 80% of its filled states, over all its element's atoms, and its marks are the means around their 10% and 90% points. Its count includes its share of the bonds, so a formally empty shell has one too.", "Energies are from the Fermi level, and states are counted down to −12 eV, or −17 for Ga 4s and Ga 4p. A shell may have gaps between its marks, so its centre is a mean and needn't be a level. Weight in a distant band can pull a mark far out, and the centre too.", "Densities of states are of both spins, and are converged to about 5%, except beside narrow peaks and in dips. Those at the Fermi level are averaged over about 0.1 eV, so beside a steep edge they take in its tail.", "The rest of the states lies in shells that aren't named, such as most elements' outer s, or in no orbital, as between the atoms. Most metals' empty p shells aren't projected on, so their neighbours' counts and shares take in part of that weight."], "structure": {"cell": {"a": 4.233, "b": 12.702, "c": 3.006}, "sites": [["Ru", "4i", 0, 0.3358, 0], ["Rh", "2a", 0, 0, 0], ["Ga", "2c", 0.5, 0, 0.5], ["Ga", "4j", 0, 0.1691, 0.5]], "relaxed_in": "r²SCAN", "starting_structure": "a guess, made by putting other elements into another crystal's structure, and relaxing or resizing it with learned potentials"}, "values": {"filled_shells": {"Ru 4d": {"electrons_per_atom": 7.5, "centre_eV": -2.01, "lower_mark_eV": -5.0, "upper_mark_eV": -0.4}, "Rh 4d": {"electrons_per_atom": 8.4, "centre_eV": -2.56, "lower_mark_eV": -5.1, "upper_mark_eV": -0.8}, "Ga 4s": {"electrons_per_atom": 0.9, "centre_eV": -7.53, "lower_mark_eV": -9.6, "upper_mark_eV": -4.8}, "Ga 4p": {"electrons_per_atom": 2.0, "centre_eV": -4.08, "lower_mark_eV": -8.1, "upper_mark_eV": -1.2}}, "states_at_the_fermi_level_per_eV_per_atom": 0.53, "mean_states_per_eV_per_atom_in_ranges_from_the_fermi_level": {"−1.5 to 0 eV": 1.08, "−0.3 to 0 eV": 0.94, "0 to 0.3 eV": 0.31, "0 to 1.5 eV": 0.23}, "shares_at_the_fermi_level_percent": {"Ru 4d": 72, "Rh 4d": 13, "Ga 4p": 10, "Ga 4s": 1, "the rest": 3}, "states_at_the_fermi_level_per_eV_per_atom_of_its_element": {"Ru 4d": 1.15, "Rh 4d": 0.43, "Ga 4s": 0.009, "Ga 4p": 0.1}}, "ground_state": {"method": "r²SCAN", "program": "our DFT code", "energy_above_hull_meV_per_atom": 2, "magnetic_order": "none"}, "notes_on_the_results": {"notes": ["Within 1.5 eV of the Fermi level the density of states, per eV and atom and averaged over about 0.1 eV, is highest (1.33) at −0.85 eV. It stays above half of that from −2.43 to −0.03 eV, which reaches beyond those 1.5 eV. Within 1.5 eV of the Fermi level it is lowest (0.17) at +1.05 eV."]}, "run_times": {"this_property": ["Our DFT code, r²SCAN single point with density of states (6 atoms, 972 k-points, 5,632-point k-mesh for the density of states): 21 s on 16 vCPUs (AMD EPYC)."]}}